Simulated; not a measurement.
{"formula": "Bi6ZrO8(PO4)2", "space_group": "C2", "property": "Raman spectrum", "method": {"name": "harmonic modes at Γ, from force constants, Born charges and Raman tensors by perturbation theory in r²SCAN, with Placzek's formula for a powder's areas at 532 nm and 300 K, off resonance", "program": "The DFT code, with our own scripts for the modes, their symmetries and their areas", "known_error": "In our tests on 40 insulators, half of 110 measured Raman lines were met within 1.4%, and nine in ten within 7%; the line of largest area was the one that is measured strongest in 8 of 10 crystals (whose spectra we took from memory), and no efficiency was set against a measured one."}, "notes": ["Strongest means of largest area. Widths aren't calculated, and a narrow line may stand taller.", "Only a few kinds of bond are examined in naming a mode's motion, so it may also stretch others.", "The vibrations are calculated without spin–orbit coupling, which can shift them with such heavy atoms.", "Stability away from Γ wasn't calculated.", "The remaining notes are on the crystal's structure and ground state.", "With spin–orbit coupling a gap in r²SCAN is usually too narrow, so it needn't be nearer the real one than the gap without."], "caution": "Some of these results are doubtful; see the notes after them.", "values": {"lines_allowed_by_symmetry": 72, "strongest_line_cm-1": 204, "strongest_line_percent_of_area": 9, "strongest_line_efficiency_1e-9_per_cm_per_sr": 120, "total_efficiency_1e-9_per_cm_per_sr": 1300, "lines": [{"frequency_cm-1": 40, "symmetry": "A", "area_percent_of_strongest": null, "kinetic_energy_and_motion": "Bi 53%, O 25%"}, {"frequency_cm-1": 48, "symmetry": "B", "area_percent_of_strongest": null, "kinetic_energy_and_motion": "Bi 50%, O 45%"}, {"frequency_cm-1": 59, "symmetry": "B", "area_percent_of_strongest": 3, "kinetic_energy_and_motion": "Bi 81%"}, {"frequency_cm-1": 61, "symmetry": "B", "area_percent_of_strongest": 14, "kinetic_energy_and_motion": "O 56%, Bi 32%"}, {"frequency_cm-1": 71, "symmetry": "A", "area_percent_of_strongest": 29, "kinetic_energy_and_motion": "Bi 86%"}, {"frequency_cm-1": 72, "symmetry": "B", "area_percent_of_strongest": 21, "kinetic_energy_and_motion": "Bi 67%, O 18%"}, {"frequency_cm-1": 72, "symmetry": "A", "area_percent_of_strongest": 16, "kinetic_energy_and_motion": "Bi 88%"}, {"frequency_cm-1": 81, "symmetry": "A", "area_percent_of_strongest": 34, "kinetic_energy_and_motion": "Bi 92%"}, {"frequency_cm-1": 83, "symmetry": "B", "area_percent_of_strongest": 17, "kinetic_energy_and_motion": "Bi 73%, O 20%"}, {"frequency_cm-1": 85, "symmetry": "A", "area_percent_of_strongest": 33, "kinetic_energy_and_motion": "Bi 72%, O 22%"}, {"frequency_cm-1": 87, "symmetry": "B", "area_percent_of_strongest": 7, "kinetic_energy_and_motion": "Bi 76%, O 20%"}, {"frequency_cm-1": 96, "symmetry": "B", "area_percent_of_strongest": 3, "kinetic_energy_and_motion": "Bi 78%, O 18%"}, {"frequency_cm-1": 102, "symmetry": "B", "area_percent_of_strongest": 18, "kinetic_energy_and_motion": "O 72%, Bi 17%"}, {"frequency_cm-1": 105, "symmetry": "A", "area_percent_of_strongest": 98, "kinetic_energy_and_motion": "Bi 58%, O 34%"}, {"frequency_cm-1": 111, "symmetry": "B", "area_percent_of_strongest": 19, "kinetic_energy_and_motion": "O 53%, Bi 31%"}, {"frequency_cm-1": 116, "symmetry": "A", "area_percent_of_strongest": 36, "kinetic_energy_and_motion": "O 57%, Bi 25%, P 18%; shifts PO₄ groups"}, {"frequency_cm-1": 119, "symmetry": "A", "area_percent_of_strongest": 17, "kinetic_energy_and_motion": "O 62%, Bi 33%"}, {"frequency_cm-1": 130, "symmetry": "A", "area_percent_of_strongest": 29, "kinetic_energy_and_motion": "O 61%, Bi 31%"}, {"frequency_cm-1": 132, "symmetry": "B", "area_percent_of_strongest": 20, "kinetic_energy_and_motion": "O 74%, Bi 18%; turns PO₄ groups"}, {"frequency_cm-1": 136, "symmetry": "B", "area_percent_of_strongest": 14, "kinetic_energy_and_motion": "Bi 89%"}, {"frequency_cm-1": 141, "symmetry": "A", "area_percent_of_strongest": 31, "kinetic_energy_and_motion": "Bi 72%, O 27%"}, {"frequency_cm-1": 148, "symmetry": "A", "area_percent_of_strongest": 12, "kinetic_energy_and_motion": "O 50%, Bi 49%"}, {"frequency_cm-1": 155, "symmetry": "B", "area_percent_of_strongest": 5, "kinetic_energy_and_motion": "Bi 85%"}, {"frequency_cm-1": 168, "symmetry": "A", "area_percent_of_strongest": 25, "kinetic_energy_and_motion": "O 57%, Bi 43%"}, {"frequency_cm-1": 171, "symmetry": "B", "area_percent_of_strongest": 3, "kinetic_energy_and_motion": "O 77%"}, {"frequency_cm-1": 172, "symmetry": "A", "area_percent_of_strongest": 38, "kinetic_energy_and_motion": "Bi 78%, O 21%"}, {"frequency_cm-1": 204, "symmetry": "A", "area_percent_of_strongest": 100, "kinetic_energy_and_motion": "O 78%"}, {"frequency_cm-1": 211, "symmetry": "B", "area_percent_of_strongest": 5, "kinetic_energy_and_motion": "O 76%"}, {"frequency_cm-1": 228, "symmetry": "A", "area_percent_of_strongest": 72, "kinetic_energy_and_motion": "O 72%, Bi 15%"}, {"frequency_cm-1": 237, "symmetry": "B", "area_percent_of_strongest": 7, "kinetic_energy_and_motion": "O 79%"}, {"frequency_cm-1": 249, "symmetry": "A", "area_percent_of_strongest": 3, "kinetic_energy_and_motion": "Zr 50%, O 42%"}, {"frequency_cm-1": 257, "symmetry": "B", "area_percent_of_strongest": 3, "kinetic_energy_and_motion": "O 83%"}, {"frequency_cm-1": 265, "symmetry": "B", "area_percent_of_strongest": 4, "kinetic_energy_and_motion": "Zr 50%, O 43%"}, {"frequency_cm-1": 277, "symmetry": "A", "area_percent_of_strongest": 47, "kinetic_energy_and_motion": "O 93%"}, {"frequency_cm-1": 279, "symmetry": "B", "area_percent_of_strongest": 24, "kinetic_energy_and_motion": "O 85%"}, {"frequency_cm-1": 289, "symmetry": "A", "area_percent_of_strongest": 26, "kinetic_energy_and_motion": "O 96%"}, {"frequency_cm-1": 289, "symmetry": "B", "area_percent_of_strongest": 5, "kinetic_energy_and_motion": "O 77%, Zr 18%"}, {"frequency_cm-1": 304, "symmetry": "A", "area_percent_of_strongest": 37, "kinetic_energy_and_motion": "O 91%"}, {"frequency_cm-1": 334, "symmetry": "B", "area_percent_of_strongest": 8, "kinetic_energy_and_motion": "O 96%"}, {"frequency_cm-1": 354, "symmetry": "B", "area_percent_of_strongest": 8, "kinetic_energy_and_motion": "O 95%"}, {"frequency_cm-1": 364, "symmetry": "A", "area_percent_of_strongest": 10, "kinetic_energy_and_motion": "O 98%"}, {"frequency_cm-1": 375, "symmetry": "B", "area_percent_of_strongest": 1, "kinetic_energy_and_motion": "O 97%; bends PO₄ groups"}, {"frequency_cm-1": 382, "symmetry": "A", "area_percent_of_strongest": 11, "kinetic_energy_and_motion": "O 99%"}, {"frequency_cm-1": 394, "symmetry": "A", "area_percent_of_strongest": 5, "kinetic_energy_and_motion": "O 99%; bends PO₄ groups"}, {"frequency_cm-1": 396, "symmetry": "B", "area_percent_of_strongest": 4, "kinetic_energy_and_motion": "O 97%"}, {"frequency_cm-1": 408, "symmetry": "A", "area_percent_of_strongest": 3, "kinetic_energy_and_motion": "O 99%; bends PO₄ groups"}, {"frequency_cm-1": 415, "symmetry": "B", "area_percent_of_strongest": 2, "kinetic_energy_and_motion": "O 96%"}, {"frequency_cm-1": 426, "symmetry": "B", "area_percent_of_strongest": 8, "kinetic_energy_and_motion": "O 98%"}, {"frequency_cm-1": 439, "symmetry": "B", "area_percent_of_strongest": 3, "kinetic_energy_and_motion": "O 92%"}, {"frequency_cm-1": 457, "symmetry": "A", "area_percent_of_strongest": 2, "kinetic_energy_and_motion": "O 99%"}, {"frequency_cm-1": 464, "symmetry": "B", "area_percent_of_strongest": 1, "kinetic_energy_and_motion": "O 94%"}, {"frequency_cm-1": 476, "symmetry": "A", "area_percent_of_strongest": 5, "kinetic_energy_and_motion": "O 99%"}, {"frequency_cm-1": 510, "symmetry": "A", "area_percent_of_strongest": 6, "kinetic_energy_and_motion": "O 86%"}, {"frequency_cm-1": 520, "symmetry": "B", "area_percent_of_strongest": 2, "kinetic_energy_and_motion": "O 88%"}, {"frequency_cm-1": 525, "symmetry": "A", "area_percent_of_strongest": 7, "kinetic_energy_and_motion": "O 89%"}, {"frequency_cm-1": 530, "symmetry": "B", "area_percent_of_strongest": 2, "kinetic_energy_and_motion": "O 72%, P 26%; bends PO₄ groups"}, {"frequency_cm-1": 552, "symmetry": "B", "area_percent_of_strongest": "<1", "kinetic_energy_and_motion": "O 86%; bends PO₄ groups"}, {"frequency_cm-1": 553, "symmetry": "A", "area_percent_of_strongest": 3, "kinetic_energy_and_motion": "O 79%, P 20%; bends PO₄ groups"}, {"frequency_cm-1": 563, "symmetry": "A", "area_percent_of_strongest": 2, "kinetic_energy_and_motion": "O 88%; bends PO₄ groups"}, {"frequency_cm-1": 564, "symmetry": "B", "area_percent_of_strongest": 2, "kinetic_energy_and_motion": "O 90%"}, {"frequency_cm-1": 580, "symmetry": "B", "area_percent_of_strongest": "<1", "kinetic_energy_and_motion": "O 60%, P 38%; bends PO₄ groups"}, {"frequency_cm-1": 584, "symmetry": "A", "area_percent_of_strongest": "<1", "kinetic_energy_and_motion": "O 57%, P 39%; bends PO₄ groups"}, {"frequency_cm-1": 603, "symmetry": "B", "area_percent_of_strongest": 5, "kinetic_energy_and_motion": "O 93%"}, {"frequency_cm-1": 656, "symmetry": "A", "area_percent_of_strongest": 5, "kinetic_energy_and_motion": "O 97%; stretches Zr–O"}, {"frequency_cm-1": 890, "symmetry": "A", "area_percent_of_strongest": 5, "kinetic_energy_and_motion": "O 65%, P 35%; stretches P–O antisymmetrically"}, {"frequency_cm-1": 892, "symmetry": "B", "area_percent_of_strongest": 16, "kinetic_energy_and_motion": "O 69%, P 31%; stretches P–O antisymmetrically"}, {"frequency_cm-1": 947, "symmetry": "B", "area_percent_of_strongest": 1, "kinetic_energy_and_motion": "O 85%; stretches P–O"}, {"frequency_cm-1": 973, "symmetry": "A", "area_percent_of_strongest": 38, "kinetic_energy_and_motion": "O 94%; stretches P–O"}, {"frequency_cm-1": 983, "symmetry": "B", "area_percent_of_strongest": "<1", "kinetic_energy_and_motion": "O 71%, P 28%; stretches P–O"}, {"frequency_cm-1": 1024, "symmetry": "A", "area_percent_of_strongest": 20, "kinetic_energy_and_motion": "O 67%, P 33%; stretches P–O antisymmetrically"}, {"frequency_cm-1": 1112, "symmetry": "A", "area_percent_of_strongest": 32, "kinetic_energy_and_motion": "O 56%, P 44%; stretches P–O antisymmetrically"}, {"frequency_cm-1": 1117, "symmetry": "B", "area_percent_of_strongest": "<1", "kinetic_energy_and_motion": "O 57%, P 43%; stretches P–O antisymmetrically"}], "optical_modes_by_where_symmetry_allows_them": {"Raman and infrared": "35A + 37B"}, "mean_electronic_permittivity": 4.68}, "structure": {"cell": {"a": 15.544, "b": 5.476, "c": 11.421, "beta": 132.69}, "sites": [["Bi", "4c", 0.0088, 0, 0.35], ["Bi", "4c", 0.1649, 0.4969, 0.6778], ["Bi", "4c", 0.1795, 0.5591, 0.0169], ["Zr", "2a", 0, 0.9924, 0], ["P", "4c", 0.1341, 0.4889, 0.2798], ["O", "2b", 0, 0.2511, 0.5], ["O", "2b", 0, 0.7656, 0.5], ["O", "4c", 0.0508, 0.7039, 0.1678], ["O", "4c", 0.0708, 0.2521, 0.175], ["O", "4c", 0.1402, 0.474, 0.4174], ["O", "4c", 0.1463, 0.7383, 0.8187], ["O", "4c", 0.1473, 0.232, 0.8144], ["O", "4c", 0.153, 0.9319, 0.0577], ["O", "4c", 0.2501, 0.5139, 0.3198]], "relaxed_in": "r²SCAN", "starting_structure": "a guess, made by putting other elements into another crystal's structure, and relaxing or resizing it with learned potentials"}, "ground_state": {"method": "r²SCAN", "program": "dft", "energy_above_hull_meV_per_atom": 0, "magnetic_order": "none"}, "notes_on_the_results": {"notes": ["Its lines under 50 cm⁻¹ aren't counted among the strongest, in the shares or in the efficiencies. They lie close to the laser's own line, and their areas go nearly as the inverse square of an unsure frequency. As calculated, and in percent of the strongest line above 50 cm⁻¹, those areas are 32 at 40 and 9 at 48 cm⁻¹.", "The line at 105 cm⁻¹ is 98% as strong as the strongest, so a small error could make them change places.", "In the vibration at 204 cm⁻¹, with the largest move of an atom taken as 0.1 Å, the first-order changes of length include −0.02 to +0.08 Å for Zr–O (2.02 to 2.18 Å long, and changing most at 2.18) and −0.04 to +0.04 Å for Bi–O (2.18 to 2.41 Å long, and changing most at 2.20).", "For the three strongest lines above 50 cm⁻¹, the sites with at least 15% of the kinetic energy are: O6 (17%) and O4 (17%) in the A line at 204 cm⁻¹; Bi3 (28%) and Bi1 (16%) in the A line at 105 cm⁻¹; O6 (25%) in the A line at 228 cm⁻¹. An element's sites are numbered in the structure's order.", "Polar modes are given at their transverse frequencies, with only the Raman area that is scattered within about 15 cm⁻¹ of those. Their longitudinal and oblique waves scatter at other frequencies, up to 1164 cm⁻¹, and are left out of the lines, the total and the shares.", "The remaining notes are on the crystal's structure and ground state.", "Without spin–orbit coupling, a wide gap in r²SCAN of an oxide of Bi is typically within about 10% of the measured edge of absorption."]}, "run_times": {"this_property": ["r²SCAN DFPT Γ-point phonons, permittivity and Born charges with their ground state (25 atoms, 24 k-points, further k-points of its own for the field's response): 2.2 min on 16 vCPUs (Intel Xeon).", "r²SCAN DFPT Γ-point phonons with their ground state (25 atoms, 108 k-points): 4.9 min on 16 vCPUs (Intel Xeon).", "r²SCAN DFPT Raman tensors and χ⁽²⁾ with their ground state (25 atoms, 18 k-points, 75-point k-mesh for the density and further k-points of its own for the field's response): 4.2 min on 16 vCPUs (Intel Xeon).", "Together these used 3.0 vCPU-hours."]}}